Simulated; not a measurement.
{"formula": "HfGe(BO3)2", "space_group": "R-3", "property": "orbital make-up of the electronic states", "method": {"name": "r²SCAN, with Löwdin's projections of the states", "program": "our DFT code", "known_error": "In our tests on 61 crystals, our DFT code and VASP agreed within 0.05 eV on a centre and 1 point on a share nine times in ten, but another choice of orbitals often changes a share by 10 to 60% of itself, and typically moves a centre by 0.1 eV, or by 0.3 for an early metal's d and 0.7 for a metal's p."}, "notes": ["Our DFT code projects the states on free atoms' orbitals, made orthogonal by Löwdin's method, and our own script averages over energy, so counts and shares are approximate.", "A shell's centre is the mean energy of the middle 80% of its filled states, over all its element's atoms, and its marks are the means around their 10% and 90% points. Its count includes its share of the bonds, so a formally empty shell has one too.", "What a shell has below the lowest energy that is counted, as in the 2s bands of N, O and F, is left out, so its count can be short.", "Energies are from the valence-band top, and states are counted down to −12 eV, or −17 for Ge 4s. A shell may have gaps between its marks, so its centre is a mean and needn't be a level. Weight in a distant band can pull a mark far out, and the centre too.", "The shares of the highest filled and the lowest empty state are means over any states that are degenerate with them. Those within 0.3 eV can differ, since a flatter band nearby can outweigh that state.", "The rest of the states lies in shells that aren't named, such as most elements' outer s, or in no orbital, as between the atoms. Most metals' empty p shells aren't projected on, so their neighbours' counts and shares take in part of that weight.", "These states are calculated without spin–orbit coupling, which would split Hf 5d.", "The remaining notes are on the crystal's structure and ground state.", "The gap in r²SCAN is typically 20 to 30% too narrow, by our tests."], "structure": {"cell": {"a": 4.923, "c": 15.9}, "sites": [["Ge", "3a", 0, 0, 0], ["Hf", "3b", 0, 0, 0.5], ["B", "6c", 0, 0, 0.2444], ["O", "18f", 0.0383, 0.4058, 0.9108]], "relaxed_in": "r²SCAN", "starting_structure": "a guess, made by putting other elements into a known structure and scaling its cell"}, "values": {"filled_shells": {"Ge 4s": {"electrons_per_atom": 1.9, "centre_eV": -4.91, "lower_mark_eV": -8.1, "upper_mark_eV": -0.2}, "Ge 4p": {"electrons_per_atom": 1.0, "centre_eV": -4.26, "lower_mark_eV": -6.5, "upper_mark_eV": -2.3}, "Hf 5d": {"electrons_per_atom": 1.6, "centre_eV": -4.71, "lower_mark_eV": -7.3, "upper_mark_eV": -2.0}, "B 2p": {"electrons_per_atom": 1.0, "centre_eV": -5.48, "lower_mark_eV": -6.9, "upper_mark_eV": -3.4}, "O 2p": {"electrons_per_atom": 4.9, "centre_eV": -3.86, "lower_mark_eV": -6.9, "upper_mark_eV": -1.6}}, "shares_within_0.3_eV_of_the_valence_band_top_percent": {"O 2p": 65, "Ge 4s": 28, "Hf 5d": 2, "B 2p": 1, "the rest": 5}, "shares_within_0.3_eV_of_the_conduction_band_bottom_percent": {"Hf 5d": 43, "Ge 4p": 43, "B 2p": 6, "O 2p": 4, "the rest": 4}, "shares_of_the_highest_filled_state_percent": {"O 2p": 68, "Ge 4s": 27, "B 2p": 1, "the rest": 4}, "shares_of_the_lowest_empty_state_percent": {"Ge 4p": 46, "Hf 5d": 41, "B 2p": 6, "O 2p": 2, "the rest": 4}}, "ground_state": {"method": "r²SCAN", "program": "our DFT code", "energy_above_hull_meV_per_atom": 149, "magnetic_order": "none"}, "run_times": {"this_property": ["Our DFT code, r²SCAN single point with density of states (10 atoms, 6×6×6 k-mesh, 14×14×14 k-mesh for the density of states): 15 s on 16 vCPUs (AMD EPYC)."]}}